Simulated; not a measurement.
{"series": "Competing phases: perovskite SrMO₃ with 6 Hf for M in 8 formula units, with its cations in a quasi-random order, stress-free", "what_changes": "M", "about": "These values are gathered from the members' own records, and the series may have further members that aren't given here. A pair of members is compared in the methods that have both. The methods disagree on it if two put it in opposite orders, each by more than any stated margin, and it's otherwise too close to tell if one is within that margin. Signs are counted likewise. A percentage is null where the mean size is within the margin. Agreement between methods doesn't show that they're right.", "quantities": [{"quantity": "its energy over the compounds into which it could split, in meV per formula unit", "methods_and_checks": ["DFT in VASP at 0 K, in small ordered cells, from structures that the learned potential PET-MAD proposed. Each functional has its own relaxations, but for HSE06, which is on the r²SCAN+rVV10 structures. For such cells it has no check against measurements. A doped cell is one arrangement in one shape of cell, either of which can decide the sign of a change."], "members": [{"member": "Ti", "note": "As the cell repeats, its remaining Ti atoms form endless rows of sites under 4 Å apart.", "r²SCAN+rVV10": 50.9, "PBEsol": 51.2, "LDA": 57.7, "HSE06": 50.7}, {"member": "Zr", "note": "As the cell repeats, its remaining Zr atoms form endless rows of sites under 4 Å apart.", "r²SCAN+rVV10": 1.3, "PBEsol": 0.5, "LDA": 0.6, "HSE06": -0.4}], "agreement": {"margin": 1.5, "all methods": {"on_each_member's_sign": {"agree": 1, "disagree": 0, "too_close_to_tell": 1}, "on_each_pair's_order": {"agree": 1, "disagree": 0}}, "PBEsol against r²SCAN+rVV10": {"on_each_member's_sign": {"agree": 1, "disagree": 0, "too_close_to_tell": 1}, "on_each_pair's_order": {"agree": 1, "disagree": 0}, "mean_difference": -0.25, "mean_absolute_difference_as_percent_of_the_mean_size": 2.1, "mean_absolute_difference_in_changes_between_members_as_percent_of_their_mean_size": 2.2}, "LDA against r²SCAN+rVV10": {"on_each_member's_sign": {"agree": 1, "disagree": 0, "too_close_to_tell": 1}, "on_each_pair's_order": {"agree": 1, "disagree": 0}, "mean_difference": 3.05, "mean_absolute_difference_as_percent_of_the_mean_size": 14.4, "mean_absolute_difference_in_changes_between_members_as_percent_of_their_mean_size": 15.1}, "HSE06 against r²SCAN+rVV10": {"on_each_member's_sign": {"agree": 1, "disagree": 0, "too_close_to_tell": 1}, "on_each_pair's_order": {"agree": 1, "disagree": 0}, "mean_difference": -0.95, "mean_absolute_difference_as_percent_of_the_mean_size": 3.6, "mean_absolute_difference_in_changes_between_members_as_percent_of_their_mean_size": 3.0}}}]}